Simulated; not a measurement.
{"material": "P3₁21 BaZnO₂(10-10) on I4/mmm Bi₂O₂Se(101)", "family": "junctions of semiconductors and insulators", "design": {"substrate": "Bi2O2Se", "film": "BaZnO2", "fit": 1}, "method": "One abrupt interface between two stoichiometric slabs in vacuum, at 0 K, with the film strained to the substrate. Indices are on the axes of each space group's standard setting. Each crystal was relaxed beforehand in r²SCAN+rVV10 in VASP. The learned potential PET-MAD ranked its faces and endings, and with D3 chose the arrangement, and but for magnetic metals and some other magnets set the film's thinning and inner displacements and each slab's far face, which DFT holds as they are. r²SCAN+rVV10 in our DFT code (PAW, 480 eV, dipole correction) relaxed up to 6 Å on each side of the interface, and the same atoms of each slab alone, for up to three pairs of endings. The values are those of the pair with the highest work of separation less the cost of its two cuts, which is the potential's less what the bare slabs gain in DFT. Band edges are those of the unstrained bulk crystals in HSE06, plus any spin–orbit shift, lined up by the atoms' potentials in each slab's middle, and followed to the interface along any field there. The spin–orbit shifts of Bi₂O₂Se are HSE06's own, on that build. They're how far the whole zone's edges move, against the mean potential, when the coupling is turned on. The spin–orbit shifts of BaZnO₂ are from r²SCAN in VASP.", "check_against_measurements": {"summary": "The valence offsets were compared with published measurements on 103 pairs, whatever face was measured, and the conduction offsets on 40, many of them derived from measured gaps. They were 0.91 and 0.93 eV off (root mean square). Half of the valence offsets were within 0.38 eV, but 19 missed by over 1 eV, and the worst by 3.9 eV. Sorted afterwards, those with a face that is said to be made neutral by a partly filled plane, or with a warning of a field, did no better than predicting no change, and those with a gap of over 6 eV were about 1.2 eV off. The work and the dipole are unchecked. About a fifth of the library was added after this comparison: most of its magnets, ordered alloys and semimetals, every crystal of over 24 atoms, and those with Pr, Nd or a noble gas.", "properties": {"valence offset": {"bar": "missed, with a mean error in a change of 0.92 eV, against a bar of 0.35 and 1.76 for predicting no change", "least_change_taken_as_resolved": "0.95 eV"}, "conduction offset": {"bar": "missed, with a mean error in a change of 0.70 eV, against a bar of 0.35 and 1.42 for predicting no change", "least_change_taken_as_resolved": "0.95 eV"}}}, "known_limit": "Our DFT code often warns that a k-mesh, which is shifted off Γ, lacks the crystal's symmetry. For 107 bulk crystals with that warning, the HSE06 gaps were within 0.1 eV of VASP's. Its effect on the slabs is untested.", "warnings": ["Nothing tests how far the two crystals would react in time, or whether this interface could be grown. Other faces, endings or oxygen contents can give very different values."], "caution": "Some of these results are doubtful; see the notes after them.", "substrate": {"formula": "Bi2O2Se", "space_group": "I4/mmm", "lattice_lengths_A": [3.884, 3.884, 12.224], "face": "(101)", "cells_in_the_ending": 1, "outer_planes_before_relaxing": "Bi, O at 0.4 Å, Se at 1.3 Å, O at 2.2 Å", "on_the_relaxed_bare_face": "each element's outermost atom lies at a depth of 0.0 Å for Bi, 0.2 Å for O and 1.1 Å for Se", "hse06_gap_eV": 0.86, "r2scan_rvv10_gap_without_spin_orbit_coupling_eV": 0.85, "spin_orbit_coupling_included": true, "bare_ionisation_energy_eV": 4.83, "bare_electron_affinity_eV": 3.98}, "film": {"formula": "BaZnO2", "space_group": "P3_121", "lattice_lengths_A": [5.863, 5.863, 6.701], "face": "(10-10)", "cells_in_the_ending": 1, "outer_planes_before_relaxing": "ZnO, ZnO at 0.8 Å, BaO at 1.3 Å, O at 2.3 Å", "on_the_relaxed_bare_face": "each element's outermost atom lies at a depth of 0.0 Å for O, 0.3 Å for Ba and 0.3 Å for Zn", "note": "The lattice lengths are the unstrained crystal's, and the bare levels the strained film's.", "hse06_gap_eV": 3.98, "r2scan_rvv10_gap_without_spin_orbit_coupling_eV": 2.82, "spin_orbit_coupling_included": true, "bare_ionisation_energy_eV": 4.9, "bare_electron_affinity_eV": 0.92}, "fit": "2 cells of BaZnO₂(10-10) on 3 of Bi₂O₂Se(101), with [1-213] along [1-3-1], in 74.7 Å² and 186 atoms; the film is strained by −0.6% and −4.3% in the plane and +2.7% along its normal", "values": {"valence_offset_eV": -0.75, "conduction_offset_eV": 2.37, "work_of_separation_J_per_m2": 1.12, "shortest_distance_across_A": 2.0, "interface_dipole_eV": -0.68, "alignment": "straddling (type I), with the lower conduction edge in Bi₂O₂Se and the higher valence edge in Bi₂O₂Se"}, "standard_errors": {}, "definitions": {"valence_offset_eV": "The film's valence edge less the substrate's.", "conduction_offset_eV": "The film's conduction edge less the substrate's.", "work_of_separation_J_per_m2": "The energy to part the interface into two relaxed slabs, with the film still strained.", "shortest_distance_across_A": "The shortest distance between an atom of the substrate and one of the film.", "interface_dipole_eV": "How far joining raises the film's levels against the substrate's, from where a common vacuum level puts them."}, "search": ["the learned potential PET-MAD, with D3's dispersion, relaxed 48 placings of 3 pairs of endings, and has a work of separation of 1.19 J/m² for this one", "Bi₂O₂Se ends, before relaxing and in one cell of its face, in Bi, O at 0.4 Å, Se at 1.3 Å, O at 2.2 Å", "BaZnO₂ ends, before relaxing and in one cell of its face, in ZnO, ZnO at 0.8 Å, BaO at 1.3 Å, O at 2.3 Å", "BaZnO₂ is chiral, and the search may have laid it in either hand"], "other_endings": ["in the same DFT with BaZnO₂ ending in BaO, O at 1.1 Å, BaZn at 1.8 Å, O at 2.4 Å, which ranks 0.29 J/m² behind: valence offset −1.32 eV, conduction offset +1.80 eV, dipole −2.07 eV and work of separation 0.84 J/m², with a bare ionisation energy of 4.08 eV for BaZnO₂ and O–Bi nearest across (its joined cell's furthest atom, of O, moved 0.83 Å)", "in the same DFT with BaZnO₂ ending in O, BaZn at 0.6 Å, O at 1.3 Å, BaO at 2.3 Å, which ranks 0.32 J/m² behind: valence offset −1.25 eV, conduction offset +1.87 eV, dipole −0.76 eV and work of separation 0.88 J/m², with a bare ionisation energy of 5.32 eV for BaZnO₂ and O–Bi nearest across (its joined cell's furthest atom, of Ba, moved 0.82 Å)"], "bonding": "shortest distance across 2.00 Å (Zn–O, the film's atom first); contacts within 1.17 times their covalent radii and 0.7 Å of both atoms' shortest: Zn–O 2.7 per nm² at 2.00–2.01 Å, O–Bi 4.0 per nm² at 2.20–2.43 Å, Ba–O 1.3 per nm² at 2.96 Å, Ba–Se 4.0 per nm² at 3.32–3.65 Å", "structure": {"cell_A": [[-5.827, -6.413, 0.0], [5.827, -6.413, 0.0], [0.0, 0.0, 56.0]], "symbols": "Bi O Se O Bi Bi O Se O Bi Bi O Se O Bi Bi O Se O Bi Bi O Se O Bi Bi O Se O Bi Bi O Se O Bi Bi O Se O Bi Bi O Se O Bi Bi O Se O Bi Bi O Se O Bi Bi O Se O Bi Bi O Se O Bi Bi O Se O Bi Bi O Se O Bi Bi O Se O Bi Bi O Se O Bi Bi O Se O Bi Ba O O Ba Zn O O Ba Zn O O Zn Ba O O Ba Zn O O Ba Zn O O Zn Ba O O Ba Zn O O Ba Zn O O Zn Ba O O Ba Zn O O Ba Zn O O Zn Ba O O Ba Zn O O Ba Zn O O Zn Ba O O Ba Zn O O Ba Zn O O Zn Ba O O Ba Zn O O Ba Zn O O Zn Ba O O Ba Zn O O Ba Zn O O Zn", "substrate_atoms": 90, "positions_from_the_learned_potential_A": [[-1.96, -5.06, 6.87], [-0.0, -3.82, 7.05], [3.89, -6.99, 7.97], [-1.94, -4.18, 8.85], [-0.0, -2.99, 9.06], [-1.94, -5.95, 10.44], [0.0, -4.66, 10.73], [3.88, -8.12, 11.65], [-1.94, -5.21, 12.58], [-0.0, -4.01, 12.96], [-0.0, -0.59, 14.04], [-0.0, -5.8, 14.43], [-1.94, -2.88, 15.35], [-1.94, -6.38, 16.28], [-0.0, -5.18, 16.66], [-0.0, -1.76, 17.75], [3.88, -6.97, 18.13], [-1.94, -4.06, 19.05], [-0.0, -1.15, 19.98], [-0.0, -6.36, 20.36], [-0.0, -2.94, 21.45], [3.88, -8.15, 21.83], [-1.94, -5.23, 22.76], [0.0, -2.32, 23.68], [3.91, -7.49, 23.96], [-0.05, -4.06, 25.36], [-1.9, -2.82, 25.53], [-2.01, -6.29, 26.47], [-0.01, -3.39, 27.7], [3.71, -8.22, 27.53], [1.93, -5.06, 6.87], [-1.94, -10.23, 7.05], [-3.88, -6.99, 7.97], [1.94, -4.18, 8.85], [-1.94, -9.4, 9.06], [1.94, -5.95, 10.44], [3.88, -4.66, 10.73], [-3.88, -8.12, 11.65], [1.94, -5.21, 12.58], [-1.94, -10.42, 12.96], [-1.94, -7.0, 14.04], [3.88, -5.8, 14.43], [1.94, -2.88, 15.35], [1.94, -6.38, 16.28], [3.88, -5.18, 16.66], [-1.94, -8.17, 17.75], [-3.88, -6.97, 18.13], [1.94, -4.06, 19.05], [-1.94, -7.56, 19.98], [3.88, -6.36, 20.36], [-1.94, -9.35, 21.45], [-3.88, -8.15, 21.83], [1.93, -5.22, 22.76], [-1.96, -8.7, 23.67], [-3.88, -7.51, 24.04], [-1.87, -10.5, 25.22], [1.91, -2.88, 25.62], [1.93, -6.29, 26.43], [-1.84, -9.69, 27.36], [-3.84, -8.54, 27.7], [-0.02, -11.47, 6.87], [1.94, -10.23, 7.05], [0.01, -6.99, 7.97], [-0.0, -10.59, 8.85], [1.94, -9.4, 9.06], [-0.0, -12.37, 10.44], [-3.88, -4.66, 10.73], [-0.0, -8.12, 11.65], [-0.0, -11.62, 12.58], [1.94, -10.42, 12.96], [1.94, -7.0, 14.04], [-3.88, -5.8, 14.43], [-0.0, -9.3, 15.35], [-0.0, -12.8, 16.28], [-3.88, -5.18, 16.66], [1.94, -8.17, 17.75], [-0.0, -6.97, 18.13], [-0.0, -10.47, 19.05], [1.94, -7.56, 19.98], [-3.88, -6.36, 20.36], [1.94, -9.35, 21.45], [-0.0, -8.15, 21.83], [-0.01, -11.62, 22.75], [1.96, -8.67, 23.66], [-0.01, -7.45, 23.96], [1.94, -10.49, 25.23], [-0.01, -9.22, 25.46], [0.02, -12.58, 26.48], [1.92, -9.6, 27.26], [0.05, -8.38, 27.52], [4.39, -5.52, 49.13], [2.06, -5.84, 48.66], [-0.37, -3.52, 48.12], [1.35, -1.61, 47.49], [1.0, -4.82, 47.47], [5.4, -6.22, 46.87], [1.75, -4.05, 45.88], [-1.42, -3.73, 45.7], [4.58, -6.94, 45.29], [-2.97, -7.74, 45.34], [-0.04, -1.86, 44.43], [1.69, -2.67, 44.44], [-4.35, -5.88, 44.01], [-1.16, -5.59, 43.8], [2.53, -3.43, 42.9], [4.34, -8.0, 42.25], [-1.96, -4.79, 42.25], [-3.29, -6.15, 41.61], [-1.14, -4.01, 40.7], [1.48, -3.72, 40.48], [-4.14, -6.92, 40.07], [-0.05, -1.31, 40.08], [-2.96, -8.28, 39.2], [-1.23, -2.66, 39.22], [4.39, -5.86, 38.81], [1.77, -5.57, 38.58], [-0.38, -3.43, 37.68], [1.42, -1.58, 37.04], [0.96, -4.79, 37.04], [5.45, -6.15, 36.39], [1.77, -4.01, 35.49], [-1.43, -3.72, 35.26], [4.6, -6.92, 34.86], [-2.96, -7.72, 34.87], [-0.05, -1.88, 34.02], [1.69, -2.63, 34.06], [-4.28, -5.88, 33.52], [-1.29, -5.6, 33.38], [2.73, -3.35, 32.55], [4.56, -7.72, 31.67], [-1.61, -4.53, 31.83], [-4.44, -7.04, 31.2], [-1.64, -5.58, 30.11], [1.5, -5.5, 29.62], [1.57, -2.51, 31.15], [-0.02, -3.6, 31.03], [2.61, -3.07, 29.59], [-1.04, -3.92, 29.31], [-1.43, -5.52, 49.13], [-3.76, -5.84, 48.66], [-0.37, -9.94, 48.12], [1.35, -8.03, 47.49], [1.0, -11.23, 47.47], [-0.43, -6.22, 46.87], [1.75, -10.46, 45.88], [-1.42, -10.15, 45.7], [-1.25, -6.94, 45.29], [2.85, -7.74, 45.34], [-0.04, -8.28, 44.43], [1.69, -9.09, 44.44], [1.47, -5.88, 44.01], [4.66, -5.59, 43.8], [2.53, -9.84, 42.9], [-1.49, -8.0, 42.25], [3.87, -4.79, 42.25], [2.54, -6.15, 41.61], [-1.14, -10.43, 40.7], [1.48, -10.13, 40.48], [1.69, -6.92, 40.07], [-0.05, -7.72, 40.08], [2.87, -8.28, 39.2], [-1.23, -9.07, 39.22], [-1.43, -5.86, 38.81], [-4.05, -5.57, 38.58], [-0.38, -9.84, 37.68], [1.42, -8.0, 37.04], [0.96, -11.2, 37.04], [-0.38, -6.15, 36.39], [1.77, -10.43, 35.49], [-1.43, -10.13, 35.26], [-1.22, -6.92, 34.86], [2.87, -7.72, 34.87], [-0.05, -8.29, 33.99], [1.71, -9.06, 33.95], [1.42, -5.89, 33.62], [4.65, -5.56, 33.41], [2.52, -9.93, 32.33], [-1.28, -7.73, 31.58], [3.93, -4.67, 31.93], [1.44, -7.14, 31.42], [4.14, -5.51, 30.27], [-4.11, -5.32, 29.32], [1.74, -8.9, 30.81], [0.13, -9.41, 29.71], [3.31, -9.03, 29.58], [-1.49, -10.4, 29.2]], "relaxed_positions_A": [[-1.96, -5.06, 6.87], [-0.0, -3.82, 7.05], [3.89, -6.99, 7.97], [-1.94, -4.18, 8.85], [-0.0, -2.99, 9.06], [-1.94, -5.95, 10.44], [0.0, -4.66, 10.73], [3.88, -8.12, 11.65], [-1.94, -5.21, 12.58], [0.0, -4.01, 12.96], [0.0, -0.59, 14.04], [0.0, -5.8, 14.43], [-1.94, -2.88, 15.35], [-1.94, -6.38, 16.28], [0.0, -5.18, 16.66], [0.0, -1.76, 17.75], [3.88, -6.97, 18.13], [-1.94, -4.06, 19.05], [0.0, -1.15, 19.98], [0.0, -6.36, 20.36], [0.0, -2.94, 21.45], [3.88, -8.15, 21.83], [-1.94, -5.24, 22.75], [0.01, -2.32, 23.67], [3.92, -7.49, 23.95], [-0.06, -4.05, 25.43], [-1.89, -2.81, 25.55], [-1.97, -6.26, 26.51], [0.06, -3.43, 27.7], [3.69, -8.19, 27.54], [1.93, -5.06, 6.87], [-1.94, -10.23, 7.05], [-3.88, -6.99, 7.97], [1.94, -4.18, 8.85], [-1.94, -9.4, 9.06], [1.94, -5.95, 10.44], [3.88, -4.66, 10.73], [-3.88, -8.12, 11.65], [1.94, -5.21, 12.58], [-1.94, -10.42, 12.96], [-1.94, -7.0, 14.04], [3.88, -5.8, 14.43], [1.94, -2.88, 15.35], [1.94, -6.38, 16.28], [3.88, -5.18, 16.66], [-1.94, -8.17, 17.75], [-3.88, -6.97, 18.13], [1.94, -4.06, 19.05], [-1.94, -7.56, 19.98], [3.88, -6.36, 20.36], [-1.94, -9.35, 21.45], [-3.88, -8.15, 21.83], [1.94, -5.25, 22.75], [-1.97, -8.7, 23.67], [-3.9, -7.52, 24.03], [-1.88, -10.48, 25.24], [1.91, -2.86, 25.63], [1.94, -6.28, 26.44], [-1.85, -9.69, 27.37], [-3.84, -8.54, 27.72], [-0.02, -11.47, 6.87], [1.94, -10.23, 7.05], [0.01, -6.99, 7.97], [-0.0, -10.59, 8.85], [1.94, -9.4, 9.06], [-0.0, -12.37, 10.44], [-3.88, -4.66, 10.73], [0.0, -8.12, 11.65], [0.0, -11.62, 12.58], [1.94, -10.42, 12.96], [1.94, -7.0, 14.04], [-3.88, -5.8, 14.43], [0.0, -9.3, 15.35], [0.0, -12.8, 16.28], [-3.88, -5.18, 16.66], [1.94, -8.17, 17.75], [0.0, -6.97, 18.13], [0.0, -10.47, 19.05], [1.94, -7.56, 19.98], [-3.88, -6.36, 20.36], [1.94, -9.35, 21.45], [0.0, -8.15, 21.83], [-0.01, -11.63, 22.76], [1.96, -8.68, 23.66], [-0.01, -7.44, 23.94], [1.93, -10.46, 25.24], [-0.02, -9.21, 25.48], [0.01, -12.57, 26.51], [1.91, -9.58, 27.27], [0.04, -8.38, 27.54], [4.39, -5.53, 49.13], [2.07, -5.84, 48.66], [-0.37, -3.53, 48.12], [1.35, -1.62, 47.49], [1.01, -4.82, 47.47], [5.4, -6.23, 46.86], [1.75, -4.05, 45.88], [-1.42, -3.74, 45.7], [4.58, -6.95, 45.29], [-2.97, -7.74, 45.33], [-0.04, -1.87, 44.43], [1.69, -2.68, 44.44], [-4.35, -5.89, 44.01], [-1.16, -5.6, 43.8], [2.53, -3.44, 42.9], [4.34, -8.0, 42.25], [-1.96, -4.8, 42.25], [-3.29, -6.16, 41.6], [-1.14, -4.02, 40.7], [1.48, -3.73, 40.48], [-4.13, -6.93, 40.07], [-0.04, -1.31, 40.08], [-2.96, -8.28, 39.2], [-1.22, -2.66, 39.22], [4.4, -5.87, 38.81], [1.77, -5.57, 38.58], [-0.38, -3.44, 37.68], [1.42, -1.59, 37.04], [0.96, -4.8, 37.04], [5.45, -6.16, 36.39], [1.78, -4.02, 35.49], [-1.43, -3.73, 35.26], [4.61, -6.93, 34.86], [-2.96, -7.73, 34.87], [-0.05, -1.88, 34.01], [1.69, -2.64, 34.06], [-4.28, -5.89, 33.52], [-1.28, -5.6, 33.38], [2.72, -3.36, 32.54], [4.55, -7.72, 31.67], [-1.61, -4.54, 31.83], [-4.44, -7.03, 31.18], [-1.61, -5.58, 30.11], [1.44, -5.5, 29.63], [1.56, -2.5, 31.15], [-0.03, -3.59, 31.03], [2.6, -3.08, 29.59], [-1.05, -3.89, 29.32], [-1.43, -5.53, 49.13], [-3.76, -5.84, 48.66], [-0.37, -9.94, 48.12], [1.35, -8.03, 47.49], [1.01, -11.24, 47.47], [-0.43, -6.23, 46.86], [1.75, -10.46, 45.88], [-1.42, -10.15, 45.7], [-1.24, -6.95, 45.29], [2.85, -7.74, 45.33], [-0.04, -8.28, 44.43], [1.69, -9.09, 44.44], [1.48, -5.89, 44.01], [4.66, -5.6, 43.8], [2.53, -9.85, 42.9], [-1.49, -8.0, 42.25], [3.87, -4.8, 42.25], [2.54, -6.16, 41.6], [-1.14, -10.43, 40.7], [1.48, -10.14, 40.48], [1.69, -6.93, 40.07], [-0.04, -7.73, 40.08], [2.87, -8.28, 39.2], [-1.22, -9.08, 39.22], [-1.43, -5.87, 38.81], [-4.05, -5.57, 38.58], [-0.38, -9.85, 37.68], [1.42, -8.0, 37.04], [0.96, -11.21, 37.04], [-0.37, -6.16, 36.39], [1.78, -10.43, 35.49], [-1.43, -10.14, 35.26], [-1.22, -6.93, 34.86], [2.87, -7.73, 34.87], [-0.04, -8.3, 33.99], [1.71, -9.08, 33.95], [1.42, -5.9, 33.64], [4.65, -5.56, 33.4], [2.52, -9.95, 32.33], [-1.28, -7.73, 31.6], [3.93, -4.67, 31.92], [1.42, -7.14, 31.43], [4.08, -5.55, 30.27], [-4.08, -5.29, 29.32], [1.72, -8.91, 30.81], [0.12, -9.45, 29.72], [3.29, -9.04, 29.59], [-1.51, -10.42, 29.21]], "largest_force_eV_per_A": 0.075}, "notes_on_the_results": {"warnings": ["The joined cell has rearranged, moving an atom of O in BaZnO₂ by 2.7 Å, and another search could end elsewhere.", "Alone, the slab of BaZnO₂ has rearranged, moving an atom of Zn by 2.4 Å, much as in the joined cell. Its bare levels are that slab's, and the work is measured against it.", "The comparison with measurements had no search of the whole zone, and took every spin–orbit shift from r²SCAN, so it doesn't test how the edges of Bi₂O₂Se are found here."]}, "run_times": ["structure search with the learned potential PET-MAD and D3 (186 atoms): 462 s on 16 vCPUs (Intel Xeon).", "r²SCAN+rVV10 potentials and edges of a bulk crystal in our DFT code, 2 runs (5 to 12 atoms): 5 to 10 s each on 16 vCPUs (AMD EPYC, Intel Xeon).", "HSE06 band edges of a bulk crystal in our DFT code, 2 runs (5 to 12 atoms): 6 to 13 s each on 16 vCPUs (AMD EPYC).", "r²SCAN+rVV10 relaxation of a slab in our DFT code, 7 runs (90 to 186 atoms): 49 to 457 s each on 16 vCPUs (AMD EPYC, Intel Xeon).", "r²SCAN+rVV10 single point of a slab in our DFT code, 3 runs (186 atoms): 300 to 370 s each on 60 vCPUs (AMD EPYC, Intel Xeon).", "r²SCAN+rVV10 single point of a slab in our DFT code, 4 runs (90 to 96 atoms): 78 to 101 s each on 16 vCPUs (AMD EPYC).", "HSE06 band edges of Bi₂O₂Se, at listed points and over the zone, in our DFT code (5 atoms): 14 s on 16 vCPUs (AMD EPYC).", "HSE06 band edges of Bi₂O₂Se over the zone, without and with spin–orbit coupling, each started from r²SCAN, in our DFT code (5 atoms): 34 s on 16 vCPUs (Intel Xeon).", "HSE06 band edges of BaZnO₂, at listed points and over the zone, in our DFT code (12 atoms): 17 s on 16 vCPUs (AMD EPYC)."]}